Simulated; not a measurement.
{"formula": "Sr3YIrO6", "space_group": "R-3c", "property": "lattice thermal conductivity", "of": {"temperature_K": 300}, "method": {"name": "the phonons' Boltzmann equation with three-phonon, four-phonon and isotope scattering, and wave-like tunnelling between branches, on forces from r²SCAN", "program": "The DFT code, phono3py 4.13 and FourPhonon 1.3, with our own scripts for the force constants", "known_error": "In our test of r²SCAN near 300 K on 44 crystals that are bonded in three dimensions, it lay typically 13% above single crystals' measured values and 50% above polycrystals', and one in ten was off by a factor of 2."}, "notes": ["The crystal is taken as perfectly ordered, and any mixing of its elements on one kind of site, as in a solid solution, would usually lower the conductivity, and greatly if their masses differ widely.", "The conductivity is a mean over directions, for the perfect lattice as it is at 0 K, whether or not that survives to this temperature.", "The force constants were fitted to the forces in 64 randomly displaced supercells, with Born charges found by perturbation theory with r²SCAN.", "The strongest bonds set the cubic forces' share, which says little of a loosely held atom.", "The carriers' medians are weighted by the heat that each mode carries, and that of the free path needn't be the product of the other two. These medians follow whichever modes still carry the heat, so more scattering can raise them.", "Branches are counted from the lowest at each wavevector.", "The phonons' mesh has 375 wavevectors, and a listed mode's share of the heat is that of all its equivalent wavevectors together. The modes nearest Γ also stand for the longer waves that the mesh misses, so their shares, and those of the lowest frequencies, depend on the mesh.", "Tunnelling between branches is in the conductivity, and is left out of the shares of the heat and of the medians.", "Wavevectors q are in the reciprocal axes of the conventional cell.", "The values leave out spin–orbit coupling.", "The remaining notes are on the crystal's structure and ground state.", "In our tests on compounds of Rh, Ir, Pd, Pt or Au with oxygen or a halogen, the gap in r²SCAN was typically 30 to 50% narrower than HSE06's, which may itself be too wide.", "With spin–orbit coupling a gap in r²SCAN is usually too narrow, so it needn't be nearer the real one than the gap without."], "structure": {"cell": {"a": 9.774, "c": 11.408}, "sites": [["Sr", "18e", 0.369, 0, 0.25], ["Y", "6a", 0, 0, 0.25], ["Ir", "6b", 0, 0, 0], ["O", "36f", 0.0224, 0.1793, 0.3869]], "relaxed_in": "r²SCAN", "starting_structure": "a guess, made by putting other elements into another crystal's structure, and relaxing or resizing it with learned potentials"}, "values": {"conductivity_W_per_m_K": 5.4, "conductivity_by_axis_W_per_m_K": {"a": 4.3, "b": 4.3, "c": 7.7}, "isotopically_pure_conductivity_W_per_m_K": 5.4, "conductivity_in_100_nm_grains_W_per_m_K": 4.0, "conductivity_by_axis_within_one_100_nm_grain_W_per_m_K": {"a": 3.2, "b": 3.2, "c": 5.6}, "frequency_below_which_heat_is_carried_in_100_nm_grains_cm-1": {"50%": 82, "90%": 187}, "percent_of_heat_by_the_lowest_three_branches_in_100_nm_grains": 58, "lattice_thermal_diffusivity_mm2_per_s": 2.2, "isochoric_heat_capacity_MJ_per_m3_K": 2.42, "heat_carriers": {"median_free_path_nm": 25, "median_speed_km_per_s": 2.9, "median_lifetime_ps": 7.4, "percent_of_heat_capacity_that_carries_half_the_heat": 1.3}, "frequency_below_which_heat_is_carried_cm-1": {"50%": 73, "90%": 161}, "percent_of_heat_by_frequency_cm-1": {"0 to 25": 7, "25 to 50": 24, "50 to 75": 20, "75 to 100": 22, "100 to 125": 10, "125 to 150": 5, "150 to 175": 3, "175 to 200": 2, "200 to 225": 0, "225 to 250": 2, "over 250": 4}, "percent_of_heat_by_branch": {"1": 18, "2": 22, "3": 27, "4": 7, "5": 5, "6": 1, "7 to 66": 19}, "modes_that_carry_the_most_heat": [{"branch": 3, "at": "q = (1/5, 0, 0)", "equivalent_wavevectors": 6, "frequency_cm-1": 41, "speed_km_per_s": 5.1, "lifetime_ps": 21, "percent_of_heat": 4.6}, {"branch": 3, "at": "q = (0, 0, 1/5)", "equivalent_wavevectors": 2, "frequency_cm-1": 36, "speed_km_per_s": 6.1, "lifetime_ps": 58, "percent_of_heat": 4.3}, {"branch": 3, "at": "q = (0, 1/5, 1/5)", "equivalent_wavevectors": 6, "frequency_cm-1": 52, "speed_km_per_s": 5.2, "lifetime_ps": 14, "percent_of_heat": 2.5}, {"branch": 1, "at": "q = (1/5, 0, 0)", "equivalent_wavevectors": 6, "frequency_cm-1": 22, "speed_km_per_s": 2.8, "lifetime_ps": 36, "percent_of_heat": 2.4}, {"branch": 2, "at": "q = (1/5, 0, 0)", "equivalent_wavevectors": 6, "frequency_cm-1": 24, "speed_km_per_s": 3.1, "lifetime_ps": 30, "percent_of_heat": 2.4}, {"branch": 3, "at": "q = (1/5, 0, 1/5)", "equivalent_wavevectors": 6, "frequency_cm-1": 55, "speed_km_per_s": 5.3, "lifetime_ps": 13, "percent_of_heat": 2.4}, {"branch": 2, "at": "q = (0, 1/5, 1/5)", "equivalent_wavevectors": 6, "frequency_cm-1": 32, "speed_km_per_s": 3.3, "lifetime_ps": 33, "percent_of_heat": 2.3}, {"branch": 2, "at": "q = (1/5, 0, 1/5)", "equivalent_wavevectors": 6, "frequency_cm-1": 31, "speed_km_per_s": 3.2, "lifetime_ps": 33, "percent_of_heat": 2.2}], "heat_capacity_weighted_anharmonic_linewidth_percent_of_frequency": 1.8, "cubic_forces_at_classical_thermal_displacements_percent_of_harmonic": 15, "four_phonon_percent_of_heat_carrying_phonons_scattering": 5, "tunnelling_percent_of_conductivity": 8}, "ground_state": {"method": "r²SCAN", "program": "dft", "energy_above_hull_meV_per_atom": 0, "magnetic_order": "none"}, "notes_on_the_results": {"notes": ["The conductivity would be 5% higher without four-phonon scattering, and unchanged in the relaxation-time approximation.", "Our own correction for the longest sound waves, which phono3py's mesh samples poorly, gives 11% of the conductivity.", "The grains' walls are taken to scatter every phonon. The conductivity in grains includes 0.43 W/(m K) of tunnelling, which was calculated again with the walls' scattering added to the modes' widths. The values by axis within one grain include tunnelling.", "Tunnelling isn't calculated again for the mean values without four-phonon scattering and with one isotope of each element, but is held at 0.43 W/(m K).", "By the fitted force constants, the lowest optical mode at Γ is 107 cm⁻¹, moving the atoms mostly perpendicular to c, with 71% of its kinetic energy on Sr and 23% on Y; and the lowest mode of the waves that double the cell, at q = (1/2, 0, 1/2), is 66 cm⁻¹, moving the atoms mostly perpendicular to c, with 41% of its kinetic energy on Sr, 28% on Ir, 16% on Y and 15% on O. A mode can be low because its atoms are heavy, so these shares needn't show which atom is held most loosely.", "A separate calculation of its harmonic spectrum, by frozen waves, found no imaginary mode at its own wavevectors."]}, "run_times": {"this_property": ["Drawing of randomly displaced supercells: 2 s on 4 vCPUs (AMD EPYC).", "r²SCAN single point, 56 runs: from 11 s (88 atoms, 4 k-points) to 42 s (110 atoms, 2×2×2 k-mesh) on 16 vCPUs (AMD EPYC), summing to 17 min.", "r²SCAN single point, 12 runs (66 atoms, 4 k-points): 24 to 34 s each on 4 vCPUs (AMD EPYC), summing to 5.8 min.", "r²SCAN DFPT permittivity and Born charges with their ground state (22 atoms, 54 k-points, further k-points of its own for the field's response): 20 s on 16 vCPUs (AMD EPYC).", "phono3py and FourPhonon, phonon Boltzmann transport with three-phonon scattering and randomly sampled four-phonon processes, after a fit of force constants to given forces (22 atoms, 375 three-phonon q-points): 5.4 min on 16 vCPUs (AMD EPYC).", "Together these used 6.5 vCPU-hours."]}}